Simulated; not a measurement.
{"formula": "YSb3O9", "space_group": "Cmcm", "property": "Bader charges", "method": {"name": "r²SCAN, with Bader's analysis of the density", "program": "our DFT code", "known_error": "In our tests on over 100 crystals, our DFT code's and VASP's mean charges of an element differed by 0.01 e in the median, and by about 0.3 e at most, in perchlorates, where our DFT code's match a calculation with all the electrons."}, "notes": ["Sites are numbered by element in the order of the structure's list, and are given only where an element's atoms differ by 0.05 e or more.", "A Bader charge is not an oxidation state: in a salt it's usually smaller, and in an alloy it also counts how the atoms share the space.", "Our own script averages the atoms' charges, and gives any maximum of the density on a bond between two like atoms of a non-metal or metalloid to those atoms.", "The values leave out spin–orbit coupling.", "The remaining notes are on the crystal's structure and ground state.", "The gap in r²SCAN is typically 20 to 30% too narrow, by our tests."], "values": {"mean_charges_e": {"Y": 2.38, "Sb": 3.11, "O": -1.3}, "charges_of_unlike_sites_e": {"O1": -1.31, "O2": -1.26, "O3": -1.31, "O4": -1.31}, "mean_basin_volumes_Å3": {"Y": 14.5, "Sb": 8.9, "O": 13.7}}, "structure": {"cell": {"a": 6.545, "b": 8.787, "c": 11.465}, "sites": [["Y", "4c", 0, 0.253, 0.25], ["Sb", "4a", 0, 0, 0], ["Sb", "8f", 0, 0.3769, 0.593], ["O", "4c", 0, 0.5472, 0.25], ["O", "8f", 0, 0.1613, 0.6201], ["O", "8f", 0, 0.3932, 0.076], ["O", "16h", 0.194, 0.1161, 0.1031]], "relaxed_in": "r²SCAN", "starting_structure": "a guess, made by putting other elements into another crystal's structure, and relaxing or resizing it with learned potentials"}, "ground_state": {"method": "r²SCAN", "program": "our DFT code", "energy_above_hull_meV_per_atom": 26, "magnetic_order": "none"}, "notes_on_the_results": {"notes": ["The remaining notes are on the crystal's structure and ground state.", "The crystal lies 26 meV per atom above another structure of this formula, one built by analogy with a form of YTa₃O₉, in space group P2_1/m."]}, "run_times": {"this_property": ["Our DFT code, r²SCAN single point with Bader charges (26 atoms, 144 k-points): 17 s on 16 vCPUs (AMD EPYC)."]}}